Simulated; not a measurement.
{"reaction": "Rh(C2H4)(acac) + CH4 → RhH(C2H4)(acac)(CH3)", "what": "Oxidative addition in the gas: the metal inserts into the C–H bond of CH4.", "abbreviations": {"acac": "acetylacetonate, C5H7O2"}, "about": "One reaction of two uncharged molecules in the gas. The first is a precursor for atomic layer or chemical vapour deposition, a fragment of one or the product of its earlier exchanges, and the other a co-reactant, etchant, by-product or radical that it may meet. Such reactions run where doses overlap, and are only analogues of those on a surface. The reaction was listed by rule, so the same pair may react faster in another way, and its molecules may never have been made. Each is taken as a monomer, though some, such as BH3 and many of Al's, dimerise. Formulas show which atoms are joined, and no multiple bonds.", "method": {"program": "PySCF 2.15.1, in Gaussian basis sets with density fitting. Elements beyond Kr have scalar-relativistic core potentials, and lighter ones no relativity.", "search": "The learned potential OrbMol-v2 searched each molecule's shapes, conformers and spins. It sought the path from random guesses with the bonds half made, and by drawing the free molecules together, and followed each saddle down on both sides. Isomers of one complex are taken to interconvert freely.", "structures": "The lowest few forms of each molecule and the lowest path's saddles were relaxed in ωB97X-D3(BJ), in def2-TZVP with def2-SVP on C and H. So were that path's intermediates, and the reactants' complex and the deepest one where the potential binds them by over 34 kJ/mol, in one whole spin. That functional also gave the harmonic vibrations (by finite differences), the dipoles, the Mayer bond orders and the Hirshfeld charges, whose free atoms are spherical, spin-restricted Hartree–Fock ones.", "energies": "Single points on those structures in def2-TZVPD, with no counterpoise correction. ωB97M-V is the main method, and each molecule has the spin that is lowest in it. Open shells are unrestricted, and so is a singlet saddle, pair's complex or molecule with a partly filled d shell, where ωB97X-D3(BJ) finds that lower. Those states were tested for stability only in that functional, from which the others start. The d⁰ molecules of Cr, Ru and Os were tested too, unless a doubt says otherwise, but are taken as open shells only where all four functionals prefer that by 8 kJ/mol or more, since exact exchange favours it. Other singlet molecules are restricted and untested. r²SCAN has no exact exchange, and usually puts barriers too low. Spin–orbit coupling is left out, but for the levels of free O, OH and halogen atoms, which are from separate first-order PBE0 runs in our DFT code.", "thermal_terms": "Ideal gases at 1 bar, of rigid rotors with unscaled harmonic vibrations, each in one conformer. The entropy of modes under about 100 cm⁻¹ is damped by Grimme's formula. All the methods share these terms.", "rates": "Transition-state theory from the free reactants over each saddle, with Eckart's tunnelling. That is in series with their meeting, as hard spheres 5 Å across, and with the products' parting, by detailed balance with such a meeting (or for a single product, with its falling apart at kT/h). They're forward rates, in the limit of high pressure, with any complex in a steady state. An error of 10 kJ/mol changes one eightfold at 300 °C. The shared entropies' error can be tenfold too, and isn't in the spread."}, "known_errors": ["Against measurements on small molecules, ωB97M-V missed three of our five marks. Its reaction enthalpies are off by 7 kJ/mol on average (8%) in 27 cases with no transition metal, which passed, and by 20 (24%) in 14 with one, which missed. Its 16 rates of abstraction are off threefold on average, which passed. Its 12 other rates are off twentyfold, and their changes between like cases by 106%, which missed. The worst are its only two of transition metals: Ti(NMe2)4 with NH3 is ten million times too slow, for no known reason, and Fe(CO)4 with H2, which changes spin, 20,000 times too fast. Its 20 activation energies are off by 7 kJ/mol (42%), which missed. In that order CCSD(T), which lacks that Ti case, is off by 6%, 16%, elevenfold, eightfold and 21%. Four more cases have no calculated rate. Nearly all the rates are of silanes and germanes, and none is of Mo, W, Ru, Rh or Ir, nor of an exchange between centres, a silylation, an addition to an oxo or a transfer of O.", "In 47 random cases with a rate, most of them small, a separate search from other random starts gave one over ten times higher in 1 (2%), by 300,000 times, and over ten times lower in 2.", "DFT refines only the potential's lowest saddle for a stage, unless that fails. "], "molecules": {"Rh(C2H4)(acac)": {"spin": "singlet", "other_spins_over_it_kJ_mol": {"triplet": {"ωB97M-V": 33.1, "PW6B95-D3(BJ)": 39.2, "PBE0-D3(BJ)": 32.6, "r²SCAN-D4": 37.9}}, "charges_e": ["Rh +0.33"], "dipole_D": 1.58, "symmetry_number": 1}, "CH4": {"spin": "singlet", "reacting_bonds": ["C–H 1.10 Å, order 1.00"], "dipole_D": 0.0, "symmetry_number": 12}, "RhH(C2H4)(acac)(CH3)": {"spin": "singlet", "reacting_bonds": ["Rh–C 2.04 Å, order 0.96", "Rh–H 1.50 Å, order 0.84"], "charges_e": ["Rh +0.39"], "dipole_D": 1.56, "symmetry_number": 1}}, "the_parted_bond_in_the_product": "C–H 1.89 Å, order 0.15", "reaction_enthalpy_at_298_K_kJ_mol": {"ωB97M-V": -4.9, "PW6B95-D3(BJ)": 1.8, "PBE0-D3(BJ)": -12.7, "r²SCAN-D4": -34.4, "range": "36.2 kJ/mol, 269% of their mean size", "signs": "too near zero to tell"}, "of_which_zero_point_kJ_mol": 2.9, "reaction_entropy_at_298_K_J_mol_K": -136.3, "ωB97M-V_reaction_free_energy_at_1_bar_kJ_mol": {"100 °C": 46.2, "200 °C": 59.8, "300 °C": 73.2, "400 °C": 86.4}, "paths": [{"whole_spin": "singlet", "tries": 184, "path": "The lowest found. A lower one may exist.", "stages": [{"imaginary_mode_cm-1": "303i", "enthalpy_over_the_free_reactants_at_298_K_kJ_mol": {"ωB97M-V": -7.1, "PW6B95-D3(BJ)": -1.0, "PBE0-D3(BJ)": -15.7, "r²SCAN-D4": -36.1, "range": "35.1 kJ/mol, 234% of their mean size", "signs": "too near zero to tell"}, "of_which_zero_point_kJ_mol": 1.3, "entropy_at_298_K_J_mol_K": -144.5, "parting": ["C–H 1.75 Å, order 0.20"], "forming": ["Rh–C 2.05 Å, order 0.90", "Rh–H 1.50 Å, order 0.80"], "charge_on_the_first_reactants_atoms_e": 0.1, "structure_Å": "Rh 0.00 0.00 0.00; C -1.46 1.40 -0.64; H -2.03 0.88 -1.42; H -1.01 2.35 -0.94; C -1.67 1.10 0.70; H -1.40 1.81 1.48; H -2.42 0.34 0.99; C -2.13 -3.62 -1.19; H -1.81 -4.67 -1.33; H -2.55 -3.24 -2.13; H -2.92 -3.57 -0.43; C -0.99 -2.72 -0.78; O -1.31 -1.50 -0.60; C 0.30 -3.27 -0.62; H 0.41 -4.34 -0.80; C 1.46 -2.57 -0.26; C 2.77 -3.32 -0.15; H 3.16 -3.20 0.87; H 2.66 -4.39 -0.38; H 3.50 -2.87 -0.84; O 1.55 -1.32 -0.01; C 1.39 1.51 -0.16; H 0.60 0.71 1.19; H 1.45 1.58 -1.26; H 2.38 1.22 0.22; H 1.12 2.50 0.24"}], "lowest_complexes_found": [{"what": "the reactants' complex", "enthalpy_over_the_free_reactants_at_298_K_kJ_mol": {"ωB97M-V": -50.4, "PW6B95-D3(BJ)": -46.7, "PBE0-D3(BJ)": -52.0, "r²SCAN-D4": -58.8, "range": "12.1 kJ/mol, 23% of their mean size", "signs": "agree"}, "entropy_at_298_K_J_mol_K": -130.6, "parting": ["C–H 1.13 Å, order 0.83"], "forming": ["Rh–C 2.41 Å, order 0.26", "Rh–H 1.87 Å, order 0.20"], "charge_on_the_first_reactants_atoms_e": -0.06}]}], "rates": {"°C": [100, 200, 300, 400], "log10_rate_constant_cm3_per_molecule_and_s": {"ωB97M-V": [-13.2, -13.2, -13.1, -13.1], "PW6B95-D3(BJ)": [-14.1, -13.9, -13.7, -13.6], "PBE0-D3(BJ)": [-12.1, -12.3, -12.4, -12.4], "r²SCAN-D4": [-9.5, -10.0, -10.5, -10.8], "range": [4.6, 3.9, 3.2, 2.8]}, "ωB97M-V_log10_chance_per_collision": [-4.0, -4.0, -4.0, -4.0], "ωB97M-V_limited_at_300_°C_by": "a saddle", "ωB97M-V_tunnelling_factor_at_the_highest_saddle": [1.0, 1.0, 1.0, 1.0]}, "doubts": ["A single product has to lose its energy in collisions, so at a reactor's low pressure the rate can be far lower, or the product may fall apart in another way.", "Some of these results are doubtful; see the notes after them."], "notes_on_the_results": {"doubts": ["Its highest saddle lies below the free reactants in electronic energy, where transition-state theory overstates the rate. No barrier was sought on the way into the complex before it."]}, "run_times": ["search over shapes, conformers and spins, with the learned potential OrbMol-v2, 2 runs (5 to 21 atoms): 9 to 115 s each on 4 vCPUs (AMD EPYC, Intel Xeon).", "ωB97X-D3(BJ) relaxations and vibrations, and single points in four functionals, in PySCF, 2 runs (21 to 26 atoms): 4,312 to 7,514 s each on 8 vCPUs (AMD EPYC).", "ωB97X-D3(BJ) relaxations and vibrations, and single points in four functionals, in PySCF (5 atoms): 15 s on 4 vCPUs (AMD EPYC).", "search over shapes, conformers and spins, with the learned potential OrbMol-v2 (26 atoms): 124 s on 16 vCPUs (AMD EPYC).", "search for a reaction's path, with the learned potential OrbMol-v2, 2 runs (26 atoms): 945 to 1,330 s each on 16 vCPUs (AMD EPYC).", "ωB97X-D3(BJ) saddle search and vibrations, and single points in four functionals, in PySCF (26 atoms): 2,138 s on 8 vCPUs (AMD EPYC).", "ωB97X-D3(BJ) relaxation of a complex, its vibrations, and single points in four functionals, in PySCF (26 atoms): 3,335 s on 8 vCPUs (AMD EPYC)."]}